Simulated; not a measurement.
{"series": "Single impacts of H at 5 eV on a rearranged form of amorphous Si₃N₄ with NH₂ and NH, along the normal", "what_changes": "the aim", "about": "These values are gathered from the members' own records, and the series may have further members that aren't given here. A pair of members is compared in the methods that have both. The methods disagree on it if two put it in opposite orders, each by more than any stated margin, and it's otherwise too close to tell if one is within that margin. Signs are counted likewise. A percentage is null where the mean size is within the margin. Agreement between methods doesn't show that they're right.", "quantities": [{"quantity": "the share of its energy that the projectile takes away, in %", "methods_and_checks": ["Each value is from one trajectory of a neutral atom into a slab at rest, by Born–Oppenheimer dynamics in VASP in the functional that is named. It hasn't been checked against measurements. The periodic cells are small, which can change what leaves and the damage. Such cells were tested against much larger ones with Ar, on a learned potential. Where either cell lost an atom off its top, both lost as many in about 70%. The counts of broken bonds differed by 28% of their mean. Bonds are judged by distance."], "members": [{"member": "a point 0.1 Å from the highest Si atom", "note": "In r²SCAN: The H stays, and once relaxed lies 0.2 Å above the host's top, bonded to 1 N (1.01 Å). Knocked off the top: H. Once relaxed, atoms of the slab that have moved by over 1 Å: 1 H (it began level with the host's top), of which 1 took a like atom's place (1 with no change of bonds, as when a group turns). The furthest move is 1.83 Å. Bonds between its remaining atoms that are broken: none. New ones: none. Its own record lists a doubt.", "r²SCAN": 0.0}, {"member": "point 1 of an evenly scattered sequence", "note": "In r²SCAN: The H is reflected, and keeps 4.01 eV (80.1% of its energy). Nothing else leaves within 118 fs. No bond is left broken or new. Its own record lists a doubt.", "r²SCAN": 80.1}]}, {"quantity": "the projectile's greatest depth beneath the host's highest atom, in Å", "methods_and_checks": ["Each value is from one trajectory of a neutral atom into a slab at rest, by Born–Oppenheimer dynamics in VASP in the functional that is named. It hasn't been checked against measurements."], "members": [{"member": "a point 0.1 Å from the highest Si atom", "note": "Its own record lists a doubt.", "r²SCAN": 0.42}, {"member": "point 1 of an evenly scattered sequence", "note": "Its own record lists a doubt.", "r²SCAN": 4.23}]}, {"quantity": "the greatest kinetic energy of any of the slab's atoms, in eV", "methods_and_checks": ["Each value is from one trajectory of a neutral atom into a slab at rest, by Born–Oppenheimer dynamics in VASP in the functional that is named. It hasn't been checked against measurements."], "members": [{"member": "a point 0.1 Å from the highest Si atom", "note": "Its own record lists a doubt.", "r²SCAN": 1.75}, {"member": "point 1 of an evenly scattered sequence", "note": "Its own record lists a doubt.", "r²SCAN": 0.25}]}, {"quantity": "the potential energy at the step with the greatest force on the projectile, in eV", "methods_and_checks": ["Single points in VASP on structures from one r²SCAN trajectory for each member, counted from the slab at rest and the projectile far away. All the methods share those structures, and what an impact leaves is partly chance, so their agreement doesn't make a jump between members a trend. No such energy has been checked against a measurement."], "members": [{"member": "a point 0.1 Å from the highest Si atom", "note": "Its own record lists a doubt.", "r²SCAN": 2.15, "r²SCAN+rVV10": 2.12, "PBEsol": 2.0, "RPBE": 2.25}, {"member": "point 1 of an evenly scattered sequence", "note": "Its own record lists a doubt.", "r²SCAN": 3.72, "r²SCAN+rVV10": 3.68, "PBEsol": 3.55, "RPBE": 3.93}], "agreement": {"margin": 0.2, "all methods": {"on_each_member's_sign": {"agree": 2, "disagree": 0}, "on_each_pair's_order": {"agree": 1, "disagree": 0}}, "r²SCAN+rVV10 against r²SCAN": {"on_each_member's_sign": {"agree": 2, "disagree": 0}, "on_each_pair's_order": {"agree": 1, "disagree": 0}, "mean_difference": -0.035, "mean_absolute_difference_as_percent_of_the_mean_size": 1.2, "mean_absolute_difference_in_changes_between_members_as_percent_of_their_mean_size": 0.6}, "PBEsol against r²SCAN": {"on_each_member's_sign": {"agree": 2, "disagree": 0}, "on_each_pair's_order": {"agree": 1, "disagree": 0}, "mean_difference": -0.16, "mean_absolute_difference_as_percent_of_the_mean_size": 5.5, "mean_absolute_difference_in_changes_between_members_as_percent_of_their_mean_size": 1.3}, "RPBE against r²SCAN": {"on_each_member's_sign": {"agree": 2, "disagree": 0}, "on_each_pair's_order": {"agree": 1, "disagree": 0}, "mean_difference": 0.155, "mean_absolute_difference_as_percent_of_the_mean_size": 5.3, "mean_absolute_difference_in_changes_between_members_as_percent_of_their_mean_size": 7.0}}}]}